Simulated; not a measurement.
{"film": "amorphous Ga–Zn oxide (Ga:Zn = 2:1)", "defect": "an oxygen vacancy", "series": "Oxygen vacancies in amorphous Ga–Zn oxide (Ga:Zn = 2:1), from site to site", "method": "Plane-wave PAW DFT in our DFT code, at the one k-point (¼, ¼, ¼) and at the film's own fixed lattice. r²SCAN found the structures, with the middle of a smooth cutoff at 330 eV in the searches and then at 540 eV. HSE06, DD-PBE0 and HISS are single points at those structures, at 510 eV. DD-PBE0 has 1/ε∞ = 0.313 of exact exchange, by the film's calculated ε∞, and HISS is a double range-separated hybrid. An even number of electrons was relaxed without spin, and then tested for a lower magnetic state in r²SCAN, but in the hybrids only at saddles with a narrow gap. \"HSE06, relaxed\" is no single point, but has each structure converged again in HSE06. At each charge DFT relaxed starting structures about the site, and for a full shell that stayed there a learned potential proposed more. The lowest form at the site was taken, which needn't be the lowest in the cell. Where hops were searched, it then settled, step by step, into any lower minimum that it reaches with its electrons kept, either over less than 0.2 eV or, if that minimum is no hop away, by a way no higher than its lowest hop. Values are for the settled form unless they say otherwise. A vacancy lies at that O site of the perfect film which is left over when all O are matched to those by the least movement, so it can move while trapped electrons stay on some of the same metals. An ionised one often settles at another site, and its main level then includes that move. Annealing, which wasn't done, would let an ionised one find lower sites and the glass close up further about it, and so raise its levels. A hop moves an O or H by over 1.5 Å to another site, or changes what an H is bonded to. It keeps any trapped electrons at every minimum and saddle on its way, and in r²SCAN has a barrier back of at least 0.15 eV. Its barrier is r²SCAN's highest saddle over the start, with no zero-point energy or correction for images. Where it has several, those within 0.1 eV of that one were tested too, and some lower ones, as where its prefactor is large. Its rate adds the waiting time over any of them that lengthens the wait by a quarter or more in some method. An untested one may still be the slowest. A rate is along that one way, and counts no time in any minimum but the start. A hop's end may fall further. A single hop may be undone, so these aren't the activation energies of diffusion. Climbing-image nudged elastic bands (NEBs) ran towards the likeliest neighbouring minima. A saddle was sought at each hump, and any that converged was relaxed down both sides, until saddles, or NEBs with no hump, joined the two ends, or a few rounds had run. The lowest hops found are given, with each sort of end in turn. Rates are from harmonic transition-state theory with quantum modes and no thermal expansion, times Skodje and Truhlar's tunnelling factor for a parabolic barrier. A prefactor is one saddle's rate divided by exp(−barrier/kT), so it includes the zero-point energy, which the barrier leaves out. Every method's rate has r²SCAN's prefactor, in which any other mode within 15 cm⁻¹ of zero counts as 15. The modes are the whole cell's, at the lower cutoff. Structures and charges are r²SCAN's. In, Ga and Zn count as bonded to O within 2.65, 2.35 and 2.5 Å, and to H within 2.45, 2.2 and 2.25. A bond to O is broken or made if it passes that by 0.15 Å on both sides. Coordinates are in Å from the O, the vacant site, the H or the middle of two H.", "film's_making": "The film is modelled by 8 cubic, periodic and stoichiometric cells of 168 atoms, with no surface and no hydrogen of their own. A learned potential cooled each from a melt, at 10 K/ps from 1,900 to 700 K, at no pressure. r²SCAN relaxed the cells to zero pressure, though a cube keeps a shear stress of about 1 GPa, and aged them: it put a vacancy (neutral, and +2) or a proton at each O, or a hydride beside each metal atom, relaxed, undid that and relaxed again, and kept any form that was over 0.04 eV lower with no O–O or metal–metal bond. A wider search can still find lower ones. A sputtered or ALD film isn't made so, and its structure may differ.", "known_errors": "At 34 sites r²SCAN's search was repeated with twice the effort and another seed. Of their 50 lowest barriers, 37 stayed within 0.05 eV. The rest moved by a median of 24%, and three several-fold, mostly as the defect began in another form. At the full cutoff and with opposite finite differences, 12 hops' r²SCAN prefactors moved by 0.08 of a decade (root mean square; 20%), but the harmonic approximation itself wasn't tested. Converged again in cells eight times as large, in r²SCAN at the lower cutoff, 61 barriers moved by 0.10 eV (root mean square; 12% of their mean), and most where the defect rearranges the film widely. Nine more had saddles whose filled level lay over r²SCAN's conduction edge or within 0.3 eV of it, and at least four of those ionised. Even with their electrons kept at the defect, the nine fell by 25% on average (17% in HSE06 at those structures), and two by over 75%. At the same structures, 31 r²SCAN barriers differed in VASP by 0.05 eV (root mean square; 6%). Against the RPA at the same structures, 36 barriers of defects with H were on average 12% lower in r²SCAN, and 7 to 8% in HSE06 and DD-PBE0, while HISS's scattered by 12%. For 24 of bare vacancies, the root mean square difference was 5% in HSE06 and DD-PBE0, 10% in r²SCAN and 14% in HISS. ", "lab_check": "We found no measured barrier or rate that is known to be this defect's, so these values are unchecked. Models of films' anneals and transistors' drift that were built on like calculations have missed their tests against measurements.", "cell": {"atoms": "Ga48 Zn24 O96", "side_Å": 12.9, "film's_density_g/cm³": 5.08}, "site": "cell 7, site 88 (Ga2Zn), an O that was chosen at random, apart from its cell's others", "charges": [{"charge": "+2", "start": {"vacant_O_site_in_the_perfect_film": {"its_metals_(and_how_many_O_each_has)": "Ga at 1.79 Å (4 O), Ga at 1.85 Å (4 O), Zn at 1.98 Å (4 O)", "Bader_charge_e": -1.32, "electron's_potential_energy_over_the_mean_at_O_eV": -0.47}}, "search": "13 relaxations at neighbouring places, 59 NEBs and 34 saddles", "hops": [{"hop": "the vacancy moves", "saddles_on_the_way": 4, "at_the_highest": "a rearrangement on the way", "film's_change": {"furthest_move": "O by 2.98 Å", "move_over_0.5_Å": "5 O, 2 Ga and 3 Zn", "bonds_broken": "5 Ga–O and 2 Zn–O", "bonds_made": "3 Ga–O and 5 Zn–O"}, "saddle": {"its_unstable_mode_moves_most": "Ga", "moving_O's_metals": "Ga at 1.91 Å (5 O), Ga at 1.99 Å (5 O), Ga at 2.10 Å (5 O)", "atoms_within_3.5_Å_of_the_moving_O_xyz": "O 0.00 0.00 0.00; Ga 1.60 0.90 0.56; Ga -1.82 0.45 0.65; Ga 0.47 -0.28 -2.02; Ga -0.82 -2.22 -0.18; O 2.15 0.33 -1.34; O -1.00 -1.45 -1.94; O -1.99 -1.53 1.02; O -2.36 0.86 -1.11; O 1.44 0.57 2.42; O -1.45 0.90 2.50; O 1.74 2.64 0.01; O 0.63 -3.22 -0.59; O 0.40 1.21 -3.10", "imaginary_wavenumber_cm⁻¹": 124}, "end": {"metals_about_the_emptied_site": "Ga2Zn"}, "end_over_the_start_eV": {"r²SCAN": 2.2, "HSE06": 2.18, "DD-PBE0": 2.26, "HISS": 2.43, "HSE06, relaxed": 2.18}, "barrier_eV": {"r²SCAN": 2.9, "HSE06": 2.9, "DD-PBE0": 2.99, "HISS": 3.19, "HSE06, relaxed": 2.9}, "barrier's_range_across_methods": {"eV": 0.29, "percent_of_their_mean": 10}, "zero-point_change_eV": -0.04, "rates": {"100 °C": {"prefactor_THz": 37.0, "log10_of_the_rate_per_second": {"r²SCAN": -25.6, "HSE06": -25.6, "DD-PBE0": -26.8, "HISS": -29.5, "HSE06, relaxed": -25.6}, "range_in_decades": 4.0}, "250 °C": {"prefactor_THz": 33.0, "log10_of_the_rate_per_second": {"r²SCAN": -14.4, "HSE06": -14.4, "DD-PBE0": -15.3, "HISS": -17.2, "HSE06, relaxed": -14.4}, "range_in_decades": 2.8}, "400 °C": {"prefactor_THz": 32.0, "log10_of_the_rate_per_second": {"r²SCAN": -8.2, "HSE06": -8.2, "DD-PBE0": -8.9, "HISS": -10.4, "HSE06, relaxed": -8.2}, "range_in_decades": 2.2}}}, {"hop": "the vacancy moves", "saddles_on_the_way": 6, "at_the_highest": "a rearrangement on the way", "film's_change": {"furthest_move": "O by 2.93 Å", "move_over_0.5_Å": "13 O, 7 Ga and 6 Zn", "bonds_broken": "10 Ga–O and 9 Zn–O", "bonds_made": "6 Ga–O and 7 Zn–O"}, "saddle": {"its_unstable_mode_moves_most": "Ga", "moving_O's_metals": "Ga at 1.85 Å (4 O), Zn at 1.88 Å (4 O), Ga at 1.92 Å (5 O)", "atoms_within_3.5_Å_of_the_moving_O_xyz": "O 0.00 0.00 0.00; Ga 1.00 -1.50 0.43; Zn -1.43 -0.61 -1.05; Ga 0.31 0.45 1.84; O 2.12 0.28 1.20; O 0.27 -1.53 2.11; O -2.52 1.03 -0.47; O -1.53 1.03 2.25; Ga -1.40 2.44 -1.03; O 2.28 -1.89 -0.74; O -1.17 -1.93 -2.38; Zn -3.02 -0.14 1.28; O -2.86 -1.69 -0.08", "imaginary_wavenumber_cm⁻¹": 118}, "end": {"metals_about_the_emptied_site": "Ga2Zn"}, "end_over_the_start_eV": {"r²SCAN": 1.76, "HSE06": 1.62, "DD-PBE0": 1.64, "HISS": 1.65, "HSE06, relaxed": 1.61}, "barrier_eV": {"r²SCAN": 3.11, "HSE06": 2.96, "DD-PBE0": 2.91, "HISS": 2.86, "HSE06, relaxed": 2.95}, "barrier's_range_across_methods": {"eV": 0.25, "percent_of_their_mean": 8}, "zero-point_change_eV": 0.08, "rates": {"100 °C": {"prefactor_THz": 14.0, "log10_of_the_rate_per_second": {"r²SCAN": -28.9, "HSE06": -26.8, "DD-PBE0": -26.1, "HISS": -25.5, "HSE06, relaxed": -26.7}, "range_in_decades": 3.4}, "250 °C": {"prefactor_THz": 25.0, "log10_of_the_rate_per_second": {"r²SCAN": -16.6, "HSE06": -15.1, "DD-PBE0": -14.6, "HISS": -14.2, "HSE06, relaxed": -15.1}, "range_in_decades": 2.4}, "400 °C": {"prefactor_THz": 32.0, "log10_of_the_rate_per_second": {"r²SCAN": -9.8, "HSE06": -8.7, "DD-PBE0": -8.3, "HISS": -7.9, "HSE06, relaxed": -8.6}, "range_in_decades": 1.9}}}, {"hop": "the vacancy moves", "saddles_on_the_way": 7, "at_the_highest": "a rearrangement on the way", "film's_change": {"furthest_move": "O by 2.77 Å", "move_over_0.5_Å": "16 O, 7 Ga and 8 Zn", "bonds_broken": "11 Ga–O and 5 Zn–O", "bonds_made": "7 Ga–O and 5 Zn–O"}, "saddle": {"its_unstable_mode_moves_most": "O", "moving_O's_metals": "Ga at 1.81 Å (4 O), Ga at 2.00 Å (5 O), Ga at 2.34 Å (5 O)", "atoms_within_3.5_Å_of_the_moving_O_xyz": "O 0.00 0.00 0.00; Ga -0.53 1.56 0.74; Ga -0.92 -0.56 -1.68; Ga -1.59 -1.25 1.16; Ga 2.08 -0.23 -1.24; O 0.75 -0.38 -2.48; O -1.78 -1.86 -0.60; O -1.83 0.57 1.83; Zn 1.64 -1.51 1.58; O -2.20 0.75 -1.58; O -0.16 -2.24 1.74; O 2.35 -1.79 -0.28; O 2.63 1.35 -0.51; O 0.81 2.41 1.78; Ga 2.47 1.67 1.27; O 2.40 0.12 2.22; O -1.06 3.17 0.10", "imaginary_wavenumber_cm⁻¹": 77}, "end": {"metals_about_the_emptied_site": "Ga3"}, "end_over_the_start_eV": {"r²SCAN": 1.95, "HSE06": 1.88, "DD-PBE0": 1.88, "HISS": 1.86, "HSE06, relaxed": 1.88}, "barrier_eV": {"r²SCAN": 3.13, "HSE06": 2.99, "DD-PBE0": 2.96, "HISS": 2.92, "HSE06, relaxed": 2.98}, "barrier's_range_across_methods": {"eV": 0.21, "percent_of_their_mean": 7}, "zero-point_change_eV": 0.05, "other_saddles_that_slow_it": [{"over_r²SCAN's_highest_eV": {"r²SCAN": -0.01, "HSE06": 0.07, "DD-PBE0": 0.12, "HISS": 0.18}, "imaginary_wavenumber_cm⁻¹": 100, "zero-point_change_eV": 0.01, "prefactor_THz": {"100 °C": 210.0, "250 °C": 270.0, "400 °C": 310.0}}, {"over_r²SCAN's_highest_eV": {"r²SCAN": -0.02, "HSE06": -0.03, "DD-PBE0": -0.06, "HISS": -0.06}, "imaginary_wavenumber_cm⁻¹": 118, "zero-point_change_eV": 0.08, "prefactor_THz": {"100 °C": 14.0, "250 °C": 25.0, "400 °C": 32.0}}], "rates": {"100 °C": {"prefactor_THz": 70.0, "log10_of_the_rate_per_second": {"r²SCAN": -29.0, "HSE06": -27.3, "DD-PBE0": -27.4, "HISS": -27.6, "HSE06, relaxed": -27.2}, "range_in_decades": 1.9}, "250 °C": {"prefactor_THz": 110.0, "log10_of_the_rate_per_second": {"r²SCAN": -16.7, "HSE06": -15.5, "DD-PBE0": -15.4, "HISS": -15.5, "HSE06, relaxed": -15.4}, "range_in_decades": 1.4}, "400 °C": {"prefactor_THz": 140.0, "log10_of_the_rate_per_second": {"r²SCAN": -9.9, "HSE06": -8.9, "DD-PBE0": -8.8, "HISS": -8.8, "HSE06, relaxed": -8.9}, "range_in_decades": 1.1}}, "notes": ["Its rates count the other saddles given too, while the barrier and the prefactor beside them are those of r²SCAN's highest alone. A height over it is from single points at both saddles, as the search left them, with spin tested only at a narrow gap. Relaxed HSE06 takes HSE06's."]}]}, {"charge": "0", "start": {"vacant_O_site_in_the_perfect_film": {"its_metals_(and_how_many_O_each_has)": "Ga at 1.79 Å (4 O), Ga at 1.85 Å (4 O), Zn at 1.98 Å (4 O)", "Bader_charge_e": -1.32, "electron's_potential_energy_over_the_mean_at_O_eV": -0.47}, "trapped_electrons": {"in_a_bond_whose_level_is_mixed_with_r²SCAN's_highest_valence_state,_or_lies_under_it": "Ga with 3 O (and gains 0.82 e), Zn with 3 O (and gains 0.37 e)", "closest_of_those_metals": "Ga–Zn at 2.41 Å, against 3.34 in the perfect film"}}, "search": "14 relaxations at neighbouring places, 16 NEBs and 15 saddles", "ionising": "It can give electrons to the conduction band. In r²SCAN the lowest such way found has its top 2.27 eV over the start. That is only an upper bound, and has no rate, since the band lies well over its true edge at this k-point.", "hops": [{"hop": "the vacancy moves", "saddles_on_the_way": 1, "film's_change": {"furthest_move": "O by 2.53 Å", "move_over_0.5_Å": "2 O, 2 Ga and 1 Zn", "bonds_broken": "3 Ga–O and 1 Zn–O", "bonds_made": "2 Ga–O and 1 Zn–O"}, "saddle": {"its_unstable_mode_moves_most": "O", "moving_O's_metals": "Ga at 1.89 Å (4 O), Ga at 2.01 Å (4 O), Ga at 2.18 Å (4 O)", "atoms_within_3.5_Å_of_the_moving_O_xyz": "O 0.00 0.00 0.00; Ga 1.45 -0.26 1.18; Ga -0.89 1.57 -0.88; Ga -0.84 -1.58 1.25; Zn 1.81 1.83 -0.94; O -1.89 -0.19 1.99; O 0.90 0.31 2.82; O 2.89 0.77 0.46; O -2.69 1.66 -0.16; O 2.36 -1.51 -1.63; O 2.58 -1.86 0.95; O 0.01 -1.24 -3.08; Zn 1.50 -2.94 -0.68; Ga -0.85 0.72 3.26; O -1.44 1.45 -2.81", "imaginary_wavenumber_cm⁻¹": 357}, "end": {"trapped_electrons": {"in_a_bond_whose_level_is_mixed_with_r²SCAN's_highest_valence_state,_or_lies_under_it": "Ga with 3 O (and gains 0.50 e), Ga with 3 O (and gains 0.72 e)", "closest_of_those_metals": "Ga–Ga at 2.42 Å, against 2.95 in the perfect film"}, "metals_about_the_emptied_site": "Ga2Zn"}, "end_over_the_start_eV": {"r²SCAN": 0.03, "HSE06": -0.01, "DD-PBE0": -0.02, "HISS": -0.07, "HSE06, relaxed": -0.01}, "barrier_eV": {"r²SCAN": 2.23, "HSE06": 2.41, "DD-PBE0": 2.63, "HISS": 2.88, "HSE06, relaxed": 2.41}, "barrier's_range_across_methods": {"eV": 0.66, "percent_of_their_mean": 26}, "zero-point_change_eV": -0.07, "rates": {"100 °C": {"prefactor_THz": 910.0, "log10_of_the_rate_per_second": {"r²SCAN": -15.1, "HSE06": -17.6, "DD-PBE0": -20.6, "HISS": -24.0, "HSE06, relaxed": -17.6}, "range_in_decades": 8.8}, "250 °C": {"prefactor_THz": 710.0, "log10_of_the_rate_per_second": {"r²SCAN": -6.6, "HSE06": -8.4, "DD-PBE0": -10.5, "HISS": -12.9, "HSE06, relaxed": -8.4}, "range_in_decades": 6.3}, "400 °C": {"prefactor_THz": 640.0, "log10_of_the_rate_per_second": {"r²SCAN": -1.9, "HSE06": -3.3, "DD-PBE0": -4.9, "HISS": -6.8, "HSE06, relaxed": -3.3}, "range_in_decades": 4.9}}}]}], "note_on_the_runs": "A run of rough relaxations has up to four, with the time of all and the steps of the longest.", "run_times": ["rough r²SCAN relaxations of a search, in our DFT code, 8 runs (167 atoms): 185 to 1,632 s each on 4 vCPUs (AMD EPYC, Intel Xeon).", "rough r²SCAN bands, with their saddles and descents, in our DFT code, 71 runs (167 atoms): 234 to 7,101 s each on 4 vCPUs (AMD EPYC, Intel Xeon).", "rough r²SCAN bands, with their saddles and descents, in our DFT code, 4 runs (167 atoms): 196 to 565 s each on 8 vCPUs (AMD EPYC, Intel Xeon).", "r²SCAN saddle search and single point, in our DFT code, 5 runs (167 atoms): 432 to 1,128 s each on 8 vCPUs (AMD EPYC 9755).", "single points in HSE06, DD-PBE0, HISS, with the search for lower states, in our DFT code, 2 runs (167 atoms): 686 to 1,882 s each on 16 vCPUs (AMD EPYC 9R45, Intel Xeon Platinum 8488C).", "HSE06 saddle search and single point, in our DFT code, 3 runs (167 atoms): 24 to 35 s each on one H100.", "r²SCAN relaxation and single point, in our DFT code, 4 runs (167 atoms): 217 to 366 s each on 8 vCPUs (AMD EPYC 9755).", "single points in HSE06, DD-PBE0, HISS, with the search for lower states, in our DFT code, 6 runs (167 atoms): 37 to 48 s each on one H100.", "HSE06 relaxation and single point, in our DFT code, 4 runs (167 atoms): 20 to 33 s each on one H100.", "the whole cell's rough r²SCAN force constants, by finite differences, in our DFT code, 9 runs (167 atoms): 158 to 197 s each on one H100.", "HSE06 saddle search and single point, in our DFT code (167 atoms): 728 s on 16 vCPUs (AMD EPYC 9R45).", "single points in r²SCAN, HSE06, DD-PBE0, HISS, with the search for lower states, in our DFT code, 5 runs (167 atoms): 43 to 64 s each on one H100."]}